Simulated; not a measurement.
{"material": "P-3m1 TiS₂(0001) on C2/m MnPS₃(001)", "family": "junctions of semiconductors and insulators", "design": {"substrate": "MnPS3", "film": "TiS2", "fit": 1}, "method": "One abrupt interface between two stoichiometric slabs in vacuum, at 0 K, with the film strained to the substrate. Indices are on the axes of each space group's standard setting. Each crystal was relaxed beforehand in r²SCAN+rVV10 in VASP. The learned potential PET-MAD ranked its faces and endings, and with D3 chose the arrangement, and but for magnetic metals and some other magnets set the film's thinning and inner displacements and each slab's far face, which DFT holds as they are. r²SCAN+rVV10 in our DFT code (PAW, 480 eV, dipole correction) relaxed up to 6 Å on each side of the interface, and the same atoms of each slab alone, for up to three pairs of endings. The values are those of the pair with the highest work of separation less the cost of its two cuts, which is the potential's less what the bare slabs gain in DFT. Band edges are those of the unstrained bulk crystals in HSE06, plus any spin–orbit shift from r²SCAN in VASP, lined up by the atoms' potentials in each slab's middle, and followed to the interface along any field there.", "check_against_measurements": {"summary": "The valence offsets were compared with published measurements on 103 pairs, whatever face was measured, and the conduction offsets on 40, many of them derived from measured gaps. They were 0.91 and 0.93 eV off (root mean square). Half of the valence offsets were within 0.38 eV, but 19 missed by over 1 eV, and the worst by 3.9 eV. Sorted afterwards, those with a face that is said to be made neutral by a partly filled plane, or with a warning of a field, did no better than predicting no change, and those with a gap of over 6 eV were about 1.2 eV off. The work and the dipole are unchecked. About a fifth of the library was added after this comparison: most of its magnets, ordered alloys and semimetals, every crystal of over 24 atoms, and those with Pr, Nd or a noble gas.", "properties": {"valence offset": {"bar": "missed, with a mean error in a change of 0.92 eV, against a bar of 0.35 and 1.76 for predicting no change", "least_change_taken_as_resolved": "0.95 eV"}, "conduction offset": {"bar": "missed, with a mean error in a change of 0.70 eV, against a bar of 0.35 and 1.42 for predicting no change", "least_change_taken_as_resolved": "0.95 eV"}}}, "warnings": ["HSE06 can miss a magnet's gap by over 1 eV. It makes those of iron(III)'s and chromium(III)'s oxides too wide, and those of manganese(II)'s compounds too narrow.", "Nothing tests how far the two crystals would react in time, or whether this interface could be grown. Other faces, endings or oxygen contents can give very different values."], "substrate": {"formula": "MnPS3", "space_group": "C2/m", "lattice_lengths_A": [6.027, 10.438, 6.794], "face": "(001)", "cells_in_the_ending": 1, "outer_planes_before_relaxing": "S₃, P at 0.5 Å, Mn₂ at 1.6 Å, P at 2.7 Å", "on_the_relaxed_bare_face": "each element's outermost atom lies at a depth of 0.0 Å for S, 0.5 Å for P and 1.6 Å for Mn", "space_group_note": "The group is that without the spins. The cell was relaxed in a magnetic order of lower symmetry.", "hse06_gap_eV": 2.99, "r2scan_rvv10_gap_without_spin_orbit_coupling_eV": 1.91, "spin_orbit_coupling_included": false, "bare_ionisation_energy_eV": 6.69, "bare_electron_affinity_eV": 3.7}, "film": {"formula": "TiS2", "space_group": "P-3m1", "lattice_lengths_A": [3.412, 3.412, 5.724], "face": "(0001)", "cells_in_the_ending": 1, "outer_planes_before_relaxing": "S, Ti at 1.4 Å, S at 2.8 Å", "on_the_relaxed_bare_face": "each element's outermost atom lies at a depth of 0.0 Å for S and 1.4 Å for Ti", "note": "The lattice lengths are the unstrained crystal's, and the bare levels the strained film's.", "hse06_gap_eV": 0.61, "r2scan_rvv10_gap_without_spin_orbit_coupling_eV": 0.12, "spin_orbit_coupling_included": false, "bare_ionisation_energy_eV": 6.36, "bare_electron_affinity_eV": 5.75}, "fit": "3 cells of TiS₂(0001) on 1 of MnPS₃(001), with [01-10] along [1-10], in 31.5 Å² and 66 atoms; the film is strained by +2.0% and +2.0% in the plane and −1.3% along its normal", "values": {"valence_offset_eV": 0.58, "conduction_offset_eV": -1.8, "work_of_separation_J_per_m2": 0.32, "shortest_distance_across_A": 3.63, "interface_dipole_eV": 0.25, "alignment": "straddling (type I), with the lower conduction edge in TiS₂ and the higher valence edge in TiS₂"}, "standard_errors": {}, "definitions": {"valence_offset_eV": "The film's valence edge less the substrate's.", "conduction_offset_eV": "The film's conduction edge less the substrate's.", "work_of_separation_J_per_m2": "The energy to part the interface into two relaxed slabs, with the film still strained.", "shortest_distance_across_A": "The shortest distance between an atom of the substrate and one of the film.", "interface_dipole_eV": "How far joining raises the film's levels against the substrate's, from where a common vacuum level puts them."}, "search": ["the learned potential PET-MAD, with D3's dispersion, relaxed 32 placings, and has a work of separation of 0.36 J/m² for this one", "MnPS₃ ends, before relaxing and in one cell of its face, in S₃, P at 0.5 Å, Mn₂ at 1.6 Å, P at 2.7 Å", "TiS₂ ends, before relaxing and in one cell of its face, in S, Ti at 1.4 Å, S at 2.8 Å", "the potential has no spin, and was given Mg in place of Mn", "in the search, magnetic MnPS₃ kept its bulk's structure throughout"], "other_endings": [], "bonding": "shortest distance across 3.63 Å (S–S, the film's atom first); contacts within 1.17 times their covalent radii and 0.7 Å of both atoms' shortest: none", "magnetism": ["bulk MnPS₃ is antiferromagnetic, with 4.4 µB on Mn, which came lowest from 10 collinear starts in VASP's r²SCAN before it was relaxed, though another nearly ties with it; longer and non-collinear orders weren't tried, and the real crystal's may differ", "in our DFT code's spheres, which differ from VASP's, its magnetic atoms nearest the interface have 4.3 µB on Mn, against 4.3 µB on Mn at the bare face; inside the slab they have 4.3 µB on Mn", "MnPS₃'s cells are counted as magnetic ones, and its slab's moments needn't cancel", "with spins started as in the bulk, the joined cell has 0.0 µB, and its parts 0.0"], "moments_of_the_structures_atoms_bohr_magnetons": [0.0, -0.0, -0.0, -0.0, 4.33, -4.33, -0.0, 0.0, 0.0, -0.0, -0.0, 0.0, -0.0, -0.0, 4.33, -4.33, -0.0, 0.0, 0.0, -0.0, -0.0, 0.0, -0.0, -0.0, 4.33, -4.33, -0.0, 0.0, -0.0, 0.0, 0.0, -0.0, -0.0, 0.0, -0.0, 0.0, -0.0, -0.0, 0.0, 0.0, 0.0, 0.0, 0.0, -0.0, -0.0, 0.0, -0.0, 0.0, 0.0, -0.0, 0.0, -0.0, 0.0, -0.0, 0.0, -0.0, -0.0, 0.0, -0.0, 0.0, 0.0, 0.0, 0.0, -0.0, -0.0, 0.0], "structure": {"cell_A": [[3.014, -5.219, 0.0], [6.027, 0.0, 0.0], [0.0, 0.0, 53.76]], "symbols": "S S S P Mn Mn P S S S S S S P Mn Mn P S S S S S S P Mn Mn P S S S S Ti S S Ti S S Ti S S Ti S S Ti S S Ti S S Ti S S Ti S S Ti S S Ti S S Ti S S Ti S", "substrate_atoms": 30, "positions_from_the_learned_potential_A": [[6.05, -1.7, 7.4], [3.03, -3.52, 7.4], [3.11, 0.0, 7.41], [5.07, 0.0, 7.92], [2.05, -1.74, 9.01], [5.07, -3.48, 9.01], [5.06, -0.0, 10.11], [1.0, -0.0, 10.62], [7.1, -3.52, 10.63], [4.09, -1.7, 10.63], [2.01, -1.7, 13.89], [5.02, -3.52, 13.89], [5.1, 0.0, 13.9], [1.03, 0.0, 14.41], [4.04, -1.74, 15.51], [7.05, -3.48, 15.51], [1.02, -0.0, 16.61], [2.98, -0.0, 17.12], [3.06, -3.52, 17.13], [6.07, -1.7, 17.13], [3.99, -1.7, 20.39], [7.01, -3.52, 20.39], [1.06, 0.0, 20.4], [3.02, 0.0, 20.91], [6.03, -1.74, 22.01], [3.01, -3.48, 22.01], [3.01, -0.0, 23.11], [4.97, -0.0, 23.62], [5.05, -3.52, 23.63], [2.03, -1.7, 23.63], [8.04, -5.22, 46.36], [6.03, -1.75, 44.98], [4.02, -1.74, 43.61], [5.03, -0.01, 40.72], [6.03, -1.75, 39.34], [4.02, -1.75, 37.96], [5.03, -0.01, 35.07], [6.03, -1.75, 33.69], [4.02, -1.75, 32.31], [5.02, -0.01, 29.42], [6.03, -1.76, 28.05], [4.01, -1.75, 26.67], [5.02, -3.48, 46.36], [3.01, -0.01, 44.98], [4.02, -5.22, 43.61], [5.03, -3.49, 40.72], [3.02, -0.01, 39.34], [1.01, -0.01, 37.96], [5.03, -3.49, 35.07], [3.02, -0.01, 33.69], [1.01, -0.01, 32.31], [5.02, -3.48, 29.42], [3.02, -0.02, 28.04], [1.0, -0.0, 26.67], [2.01, -1.74, 46.36], [3.01, -3.49, 44.98], [7.03, -3.48, 43.61], [2.01, -1.75, 40.72], [3.02, -3.49, 39.34], [7.04, -3.49, 37.96], [2.01, -1.75, 35.07], [3.02, -3.49, 33.69], [7.04, -3.49, 32.31], [2.0, -1.74, 29.42], [3.02, -3.5, 28.05], [7.03, -3.48, 26.66]], "relaxed_positions_A": [[6.05, -1.7, 7.4], [3.03, -3.52, 7.4], [3.11, 0.0, 7.41], [5.07, 0.0, 7.92], [2.05, -1.74, 9.01], [5.07, -3.48, 9.01], [5.06, 0.0, 10.11], [1.0, 0.0, 10.62], [7.1, -3.52, 10.63], [4.09, -1.7, 10.63], [2.01, -1.7, 13.89], [5.02, -3.52, 13.89], [5.1, 0.0, 13.9], [1.03, 0.0, 14.41], [4.04, -1.74, 15.51], [7.05, -3.48, 15.51], [1.02, 0.0, 16.61], [2.98, 0.0, 17.12], [3.06, -3.52, 17.13], [6.07, -1.7, 17.13], [3.99, -1.7, 20.39], [7.01, -3.52, 20.39], [1.05, -0.0, 20.4], [3.02, 0.0, 20.91], [6.03, -1.74, 22.01], [3.01, -3.48, 22.01], [3.01, 0.0, 23.1], [4.98, -0.0, 23.62], [5.04, -3.52, 23.62], [2.03, -1.7, 23.62], [8.04, -5.22, 46.38], [6.03, -1.75, 45.0], [4.02, -1.74, 43.62], [5.02, -0.01, 40.74], [6.03, -1.75, 39.36], [4.02, -1.75, 37.98], [5.02, -0.01, 35.09], [6.03, -1.75, 33.71], [4.02, -1.75, 32.33], [5.02, -0.01, 29.42], [6.03, -1.75, 28.04], [4.02, -1.75, 26.67], [5.02, -3.48, 46.38], [3.01, -0.01, 45.0], [4.02, -5.22, 43.62], [5.02, -3.49, 40.74], [3.02, -0.01, 39.36], [1.01, -0.01, 37.98], [5.02, -3.49, 35.09], [3.02, -0.01, 33.71], [1.01, -0.01, 32.33], [5.02, -3.49, 29.42], [3.02, -0.01, 28.05], [1.0, -0.01, 26.67], [2.01, -1.74, 46.38], [3.01, -3.49, 45.0], [7.03, -3.48, 43.62], [2.01, -1.75, 40.74], [3.02, -3.49, 39.36], [7.03, -3.49, 37.98], [2.01, -1.75, 35.09], [3.02, -3.49, 33.71], [7.03, -3.49, 32.33], [2.01, -1.75, 29.42], [3.02, -3.49, 28.04], [7.03, -3.49, 26.67]], "largest_force_eV_per_A": 0.019}, "run_times": ["structure search with the learned potential PET-MAD and D3 (66 atoms): 87 s on 16 vCPUs (Intel Xeon).", "r²SCAN+rVV10 potentials and edges of a bulk crystal in our DFT code, 2 runs (3 to 10 atoms): 9 to 22 s each on 16 vCPUs (AMD EPYC, Intel Xeon).", "HSE06 band edges of a bulk crystal in our DFT code, 2 runs (3 to 10 atoms): 12 to 52 s each on 16 vCPUs (AMD EPYC, Intel Xeon).", "r²SCAN+rVV10 relaxation of a slab in our DFT code, 3 runs (30 to 66 atoms): 24 to 195 s each on 16 vCPUs (AMD EPYC).", "r²SCAN+rVV10 single point of a slab in our DFT code, 3 runs (30 to 66 atoms): 15 to 77 s each on 16 vCPUs (AMD EPYC)."]}